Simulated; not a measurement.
{"material": "Pmn2₁ Cu₂ZnSiS₄(010) on P2₁/m V₂O₅(001)", "family": "junctions of semiconductors and insulators", "design": {"substrate": "V2O5", "film": "Cu2ZnSiS4", "fit": 1}, "method": "One abrupt interface between two stoichiometric slabs in vacuum, at 0 K, with the film strained to the substrate. Indices are on the axes of each space group's standard setting. Each crystal was relaxed beforehand in r²SCAN+rVV10 in VASP. The learned potential PET-MAD ranked its faces and endings, and with D3 chose the arrangement, and but for magnetic metals and some other magnets set the film's thinning and inner displacements and each slab's far face, which DFT holds as they are. r²SCAN+rVV10 in our DFT code (PAW, 480 eV, dipole correction) relaxed up to 6 Å on each side of the interface, and the same atoms of each slab alone, for up to three pairs of endings. The values are those of the pair with the highest work of separation less the cost of its two cuts, which is the potential's less what the bare slabs gain in DFT. Band edges are those of the unstrained bulk crystals in HSE06, plus any spin–orbit shift from r²SCAN in VASP, lined up by the atoms' potentials in each slab's middle, and followed to the interface along any field there.", "check_against_measurements": {"summary": "The valence offsets were compared with published measurements on 103 pairs, whatever face was measured, and the conduction offsets on 40, many of them derived from measured gaps. They were 0.91 and 0.93 eV off (root mean square). Half of the valence offsets were within 0.38 eV, but 19 missed by over 1 eV, and the worst by 3.9 eV. Sorted afterwards, those with a face that is said to be made neutral by a partly filled plane, or with a warning of a field, did no better than predicting no change, and those with a gap of over 6 eV were about 1.2 eV off. The work and the dipole are unchecked. About a fifth of the library was added after this comparison: most of its magnets, ordered alloys and semimetals, every crystal of over 24 atoms, and those with Pr, Nd or a noble gas.", "properties": {"valence offset": {"bar": "missed, with a mean error in a change of 0.92 eV, against a bar of 0.35 and 1.76 for predicting no change", "least_change_taken_as_resolved": "0.95 eV"}, "conduction offset": {"bar": "missed, with a mean error in a change of 0.70 eV, against a bar of 0.35 and 1.42 for predicting no change", "least_change_taken_as_resolved": "0.95 eV"}}}, "warnings": ["Nothing tests how far the two crystals would react in time, or whether this interface could be grown. Other faces, endings or oxygen contents can give very different values."], "caution": "Some of these results are doubtful; see the notes after them.", "substrate": {"formula": "V2O5", "space_group": "P2_1/m", "lattice_lengths_A": [6.248, 3.549, 6.996], "face": "(001)", "cells_in_the_ending": 1, "outer_planes_before_relaxing": "O, VO at 1.5 Å, O₂ at 2.2 Å, V at 2.8 Å", "on_the_relaxed_bare_face": "each element's outermost atom lies at a depth of 0.0 Å for O and 1.5 Å for V", "hse06_gap_eV": 2.83, "r2scan_rvv10_gap_without_spin_orbit_coupling_eV": 1.75, "spin_orbit_coupling_included": false, "bare_ionisation_energy_eV": 9.77, "bare_electron_affinity_eV": 6.94}, "film": {"formula": "Cu2ZnSiS4", "space_group": "Pmn2_1", "lattice_lengths_A": [7.283, 6.384, 6.099], "face": "(010)", "cells_in_the_ending": 1, "outer_planes_before_relaxing": "Cu₂S₂, ZnSiS₂ at 1.1 Å", "on_the_relaxed_bare_face": "each element's outermost atom lies at a depth of 0.0 Å for S, 0.6 Å for Cu, 1.1 Å for Si and 1.3 Å for Zn", "note": "The lattice lengths are the unstrained crystal's, and the bare levels the strained film's.", "hse06_gap_eV": 2.7, "r2scan_rvv10_gap_without_spin_orbit_coupling_eV": 1.81, "spin_orbit_coupling_included": true, "bare_ionisation_energy_eV": 5.77, "bare_electron_affinity_eV": 3.07}, "fit": "1 cell of Cu₂ZnSiS₄(010) on 2 of V₂O₅(001), with [001] along [100], in 44.4 Å² and 132 atoms; the film is strained by +2.5% and −2.5% in the plane and +0.4% along its normal", "values": {"valence_offset_eV": 1.88, "conduction_offset_eV": 1.75, "work_of_separation_J_per_m2": 0.67, "shortest_distance_across_A": 1.94, "interface_dipole_eV": -2.12, "alignment": "staggered (type II), with the lower conduction edge in V₂O₅ and the higher valence edge in Cu₂ZnSiS₄"}, "standard_errors": {"valence_offset_eV": 0.2, "conduction_offset_eV": 0.2, "interface_dipole_eV": 0.2}, "definitions": {"valence_offset_eV": "The film's valence edge less the substrate's.", "conduction_offset_eV": "The film's conduction edge less the substrate's.", "work_of_separation_J_per_m2": "The energy to part the interface into two relaxed slabs, with the film still strained.", "shortest_distance_across_A": "The shortest distance between an atom of the substrate and one of the film.", "interface_dipole_eV": "How far joining raises the film's levels against the substrate's, from where a common vacuum level puts them.", "standard_errors": "Rough allowances for tied endings, a field in a slab, charge in r²SCAN's bands or a semimetal's gap on the k-mesh. They aren't statistical, and leave out the method's own error."}, "search": ["the learned potential PET-MAD, with D3's dispersion, relaxed 32 placings, and has a work of separation of 0.72 J/m² for this one", "V₂O₅ ends, before relaxing and in one cell of its face, in O, VO at 1.5 Å, O₂ at 2.2 Å, V at 2.8 Å", "Cu₂ZnSiS₄ ends, before relaxing and in one cell of its face, in Cu₂S₂, ZnSiS₂ at 1.1 Å"], "other_endings": [], "bonding": "shortest distance across 1.94 Å (Cu–O, the film's atom first); contacts within 1.17 times their covalent radii and 0.7 Å of both atoms' shortest: Cu–O 4.5 per nm² at 1.94 Å", "structure": {"cell_A": [[0.0, 6.248, 0.0], [-7.098, 0.0, 0.0], [0.0, 0.0, 53.76]], "symbols": "O O V O O V O O V O O V O O O O V O O V O O V O O V O O O O V O O V O O V O O V O O O O V O O V O O V O O V O O O O V O O V O O V O O V O O O O V O O V O O V O O V O O S S Cu Cu S Si Zn S S Zn Si S Cu Cu S S S S Cu Cu S Si Zn S S Zn Si S Cu Cu S S S S Cu Cu S Si Zn S S Zn Si S Cu Cu S S", "substrate_atoms": 84, "positions_from_the_learned_potential_A": [[-0.88, 1.88, 6.94], [-0.89, 5.88, 8.32], [-0.89, 1.48, 8.44], [-2.66, 1.51, 9.06], [-0.89, 3.38, 9.19], [-0.89, 4.91, 9.74], [-2.66, 5.21, 10.2], [-0.89, 0.82, 10.68], [-2.67, 1.13, 11.13], [-2.66, 2.66, 11.66], [-0.89, 4.53, 11.83], [-2.66, 4.57, 12.43], [-2.66, 0.15, 12.56], [-0.89, 1.95, 13.93], [-2.66, 4.15, 13.94], [-0.89, 5.95, 15.31], [-0.89, 1.55, 15.46], [-2.66, 1.56, 16.06], [-0.89, 3.43, 16.21], [-0.89, 4.97, 16.74], [-2.66, 5.29, 17.21], [-0.89, 0.85, 17.66], [-2.66, 1.16, 18.13], [-2.66, 2.71, 18.66], [-0.89, 4.58, 18.81], [-2.66, 4.58, 19.41], [-2.66, 0.19, 19.56], [-0.89, 1.99, 20.93], [-2.66, 4.18, 20.94], [-0.89, 6.02, 22.33], [-0.89, 1.62, 22.44], [-2.66, 1.64, 23.06], [-0.89, 3.5, 23.21], [-0.89, 5.03, 23.74], [-2.66, 5.33, 24.22], [-0.89, 0.98, 24.7], [-2.66, 1.31, 25.08], [-2.66, 2.81, 25.68], [-0.89, 4.69, 25.83], [-2.67, 4.77, 26.39], [-2.67, 0.3, 26.55], [-2.71, 4.33, 27.93], [-4.43, 1.88, 6.94], [-4.44, 5.88, 8.32], [-4.43, 1.48, 8.44], [-6.21, 1.51, 9.06], [-4.44, 3.38, 9.19], [-4.44, 4.91, 9.74], [-6.21, 5.21, 10.2], [-4.44, 0.82, 10.68], [-6.21, 1.13, 11.13], [-6.21, 2.66, 11.66], [-4.44, 4.53, 11.83], [-6.21, 4.57, 12.43], [-6.21, 0.15, 12.56], [-4.44, 1.95, 13.93], [-6.21, 4.15, 13.94], [-4.44, 5.95, 15.31], [-4.44, 1.55, 15.46], [-6.21, 1.56, 16.06], [-4.44, 3.43, 16.21], [-4.44, 4.97, 16.74], [-6.21, 5.29, 17.21], [-4.44, 0.85, 17.66], [-6.21, 1.16, 18.13], [-6.21, 2.71, 18.66], [-4.44, 4.58, 18.81], [-6.21, 4.58, 19.41], [-6.21, 0.19, 19.56], [-4.44, 1.99, 20.93], [-6.21, 4.18, 20.94], [-4.44, 6.02, 22.33], [-4.44, 1.62, 22.44], [-6.21, 1.64, 23.06], [-4.44, 3.5, 23.2], [-4.44, 5.03, 23.74], [-6.21, 5.33, 24.22], [-4.44, 0.98, 24.69], [-6.21, 1.31, 25.08], [-6.21, 2.81, 25.68], [-4.44, 4.69, 25.8], [-6.21, 4.77, 26.38], [-6.2, 0.3, 26.55], [-6.16, 4.33, 27.93], [-2.73, 4.53, 46.82], [-6.13, 4.53, 46.82], [-2.67, 0.36, 46.13], [-6.2, 0.36, 46.14], [-4.44, 1.68, 45.8], [-4.43, 3.85, 45.73], [-0.88, 3.9, 45.56], [-0.89, 1.49, 45.43], [-4.43, 4.57, 43.7], [-4.44, 0.68, 43.66], [-0.88, 0.7, 43.44], [-0.88, 4.8, 43.41], [-2.69, 3.73, 42.48], [-6.17, 3.74, 42.47], [-2.6, 1.46, 42.41], [-6.27, 1.46, 42.41], [-2.73, 4.58, 40.34], [-6.12, 4.58, 40.34], [-2.64, 0.61, 40.29], [-6.24, 0.61, 40.28], [-4.44, 1.67, 39.32], [-4.43, 3.82, 39.27], [-0.88, 3.82, 39.13], [-0.89, 1.46, 39.08], [-4.44, 4.58, 37.27], [-4.43, 0.69, 37.22], [-0.88, 0.7, 37.08], [-0.89, 4.79, 37.03], [-2.69, 3.74, 36.07], [-6.19, 3.73, 36.06], [-2.58, 1.46, 36.01], [-6.28, 1.45, 36.01], [-2.74, 4.58, 33.94], [-6.13, 4.58, 33.93], [-2.63, 0.62, 33.86], [-6.22, 0.61, 33.86], [-4.43, 1.66, 32.92], [-4.43, 3.81, 32.86], [-0.88, 3.8, 32.73], [-0.88, 1.45, 32.7], [-4.44, 4.58, 30.87], [-4.43, 0.74, 30.75], [-0.88, 0.74, 30.64], [-0.89, 4.81, 30.66], [-2.65, 3.66, 29.81], [-6.23, 3.66, 29.81], [-2.57, 1.42, 29.57], [-6.29, 1.42, 29.57]], "relaxed_positions_A": [[-0.88, 1.88, 6.94], [-0.89, 5.88, 8.32], [-0.89, 1.48, 8.44], [-2.66, 1.51, 9.06], [-0.89, 3.38, 9.19], [-0.89, 4.91, 9.74], [-2.66, 5.21, 10.2], [-0.89, 0.82, 10.68], [-2.67, 1.13, 11.13], [-2.66, 2.66, 11.66], [-0.89, 4.53, 11.83], [-2.66, 4.57, 12.43], [-2.66, 0.15, 12.56], [-0.89, 1.95, 13.93], [-2.66, 4.15, 13.94], [-0.89, 5.95, 15.31], [-0.89, 1.55, 15.46], [-2.66, 1.56, 16.06], [-0.89, 3.43, 16.21], [-0.89, 4.97, 16.74], [-2.66, 5.29, 17.21], [-0.89, 0.85, 17.66], [-2.66, 1.16, 18.13], [-2.66, 2.71, 18.66], [-0.89, 4.58, 18.81], [-2.66, 4.58, 19.41], [-2.66, 0.19, 19.56], [-0.89, 1.99, 20.93], [-2.66, 4.18, 20.94], [-0.89, 6.01, 22.33], [-0.89, 1.63, 22.45], [-2.66, 1.63, 23.05], [-0.89, 3.5, 23.2], [-0.89, 5.04, 23.74], [-2.66, 5.34, 24.23], [-0.89, 0.95, 24.67], [-2.66, 1.27, 25.11], [-2.66, 2.79, 25.69], [-0.89, 4.67, 25.83], [-2.67, 4.71, 26.39], [-2.67, 0.28, 26.55], [-2.72, 4.29, 27.94], [-4.43, 1.88, 6.94], [-4.44, 5.88, 8.32], [-4.43, 1.48, 8.44], [-6.21, 1.51, 9.06], [-4.44, 3.38, 9.19], [-4.44, 4.91, 9.74], [-6.21, 5.21, 10.2], [-4.44, 0.82, 10.68], [-6.21, 1.13, 11.13], [-6.21, 2.66, 11.66], [-4.44, 4.53, 11.83], [-6.21, 4.57, 12.43], [-6.21, 0.15, 12.56], [-4.44, 1.95, 13.93], [-6.21, 4.15, 13.94], [-4.44, 5.95, 15.31], [-4.44, 1.55, 15.46], [-6.21, 1.56, 16.06], [-4.44, 3.43, 16.21], [-4.44, 4.97, 16.74], [-6.21, 5.29, 17.21], [-4.44, 0.85, 17.66], [-6.21, 1.16, 18.13], [-6.21, 2.71, 18.66], [-4.44, 4.58, 18.81], [-6.21, 4.58, 19.41], [-6.21, 0.19, 19.56], [-4.44, 1.99, 20.93], [-6.21, 4.18, 20.94], [-4.44, 6.01, 22.33], [-4.44, 1.63, 22.44], [-6.21, 1.63, 23.05], [-4.44, 3.5, 23.2], [-4.44, 5.03, 23.73], [-6.21, 5.34, 24.23], [-4.44, 0.95, 24.67], [-6.21, 1.27, 25.11], [-6.21, 2.79, 25.69], [-4.44, 4.67, 25.8], [-6.21, 4.71, 26.39], [-6.21, 0.28, 26.55], [-6.15, 4.29, 27.94], [-2.73, 4.52, 46.84], [-6.13, 4.52, 46.83], [-2.67, 0.35, 46.15], [-6.2, 0.35, 46.15], [-4.44, 1.67, 45.82], [-4.43, 3.85, 45.75], [-0.88, 3.89, 45.57], [-0.89, 1.48, 45.44], [-4.43, 4.56, 43.71], [-4.43, 0.67, 43.68], [-0.88, 0.69, 43.46], [-0.88, 4.79, 43.42], [-2.69, 3.72, 42.49], [-6.17, 3.73, 42.49], [-2.6, 1.45, 42.43], [-6.27, 1.45, 42.43], [-2.73, 4.57, 40.35], [-6.12, 4.57, 40.35], [-2.64, 0.6, 40.3], [-6.24, 0.6, 40.29], [-4.44, 1.66, 39.34], [-4.43, 3.81, 39.28], [-0.88, 3.81, 39.15], [-0.89, 1.45, 39.09], [-4.44, 4.57, 37.29], [-4.43, 0.68, 37.24], [-0.88, 0.69, 37.09], [-0.89, 4.79, 37.04], [-2.69, 3.73, 36.08], [-6.19, 3.72, 36.08], [-2.58, 1.45, 36.03], [-6.28, 1.44, 36.02], [-2.73, 4.57, 33.95], [-6.13, 4.57, 33.95], [-2.64, 0.6, 33.88], [-6.22, 0.6, 33.87], [-4.43, 1.66, 32.92], [-4.43, 3.8, 32.88], [-0.89, 3.78, 32.74], [-0.88, 1.43, 32.7], [-4.43, 4.56, 30.88], [-4.43, 0.71, 30.77], [-0.88, 0.74, 30.65], [-0.88, 4.8, 30.68], [-2.64, 3.66, 29.78], [-6.23, 3.66, 29.78], [-2.58, 1.4, 29.57], [-6.28, 1.4, 29.58]], "largest_force_eV_per_A": 0.012}, "notes_on_the_results": {"warnings": ["In r²SCAN's narrower gaps the two crystals' bands overlap, so charge that passes between them may make the offsets too small."]}, "run_times": ["structure search with the learned potential PET-MAD and D3 (132 atoms): 331 s on 16 vCPUs (AMD EPYC).", "r²SCAN+rVV10 potentials and edges of a bulk crystal in our DFT code, 2 runs (14 to 16 atoms): 6 to 27 s each on 16 vCPUs (AMD EPYC).", "HSE06 band edges of a bulk crystal in our DFT code, 2 runs (14 to 16 atoms): 11 to 15 s each on 16 vCPUs (AMD EPYC).", "r²SCAN+rVV10 relaxation of a slab in our DFT code, 3 runs (48 to 132 atoms): 32 to 271 s each on 16 vCPUs (AMD EPYC, Intel Xeon).", "r²SCAN+rVV10 single point of a slab in our DFT code, 3 runs (48 to 132 atoms): 56 to 338 s each on 16 vCPUs (Intel Xeon)."]}